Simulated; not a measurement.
{"material": "Pm-3m Na₃OCl(100) on F-43m CdTe(110)", "family": "junctions of semiconductors and insulators", "design": {"substrate": "CdTe", "film": "Na3OCl", "fit": 1}, "method": "One abrupt interface between two stoichiometric slabs in vacuum, at 0 K, with the film strained to the substrate. Indices are on the axes of each space group's standard setting. Each crystal was relaxed beforehand in r²SCAN+rVV10 in VASP. The learned potential PET-MAD ranked its faces and endings, and with D3 chose the arrangement, and but for magnetic metals and some other magnets set the film's thinning and inner displacements and each slab's far face, which DFT holds as they are. r²SCAN+rVV10 in our DFT code (PAW, 480 eV, dipole correction) relaxed up to 6 Å on each side of the interface, and the same atoms of each slab alone, for up to three pairs of endings. The values are those of the pair with the highest work of separation less the cost of its two cuts, which is the potential's less what the bare slabs gain in DFT. Band edges are those of the unstrained bulk crystals in HSE06, plus any spin–orbit shift from r²SCAN in VASP, lined up by the atoms' potentials in each slab's middle, and followed to the interface along any field there.", "check_against_measurements": {"summary": "The valence offsets were compared with published measurements on 103 pairs, whatever face was measured, and the conduction offsets on 40, many of them derived from measured gaps. They were 0.91 and 0.93 eV off (root mean square). Half of the valence offsets were within 0.38 eV, but 19 missed by over 1 eV, and the worst by 3.9 eV. Sorted afterwards, those with a face that is said to be made neutral by a partly filled plane, or with a warning of a field, did no better than predicting no change, and those with a gap of over 6 eV were about 1.2 eV off. The work and the dipole are unchecked. About a fifth of the library was added after this comparison: most of its magnets, ordered alloys and semimetals, every crystal of over 24 atoms, and those with Pr, Nd or a noble gas.", "properties": {"valence offset": {"bar": "missed, with a mean error in a change of 0.92 eV, against a bar of 0.35 and 1.76 for predicting no change", "least_change_taken_as_resolved": "0.95 eV"}, "conduction offset": {"bar": "missed, with a mean error in a change of 0.70 eV, against a bar of 0.35 and 1.42 for predicting no change", "least_change_taken_as_resolved": "0.95 eV"}}}, "known_limit": "Our DFT code often warns that a k-mesh, which is shifted off Γ, lacks the crystal's symmetry. For 107 bulk crystals with that warning, the HSE06 gaps were within 0.1 eV of VASP's. Its effect on the slabs is untested.", "warnings": ["Nothing tests how far the two crystals would react in time, or whether this interface could be grown. Other faces, endings or oxygen contents can give very different values."], "substrate": {"formula": "CdTe", "space_group": "F-43m", "lattice_lengths_A": [6.527, 6.527, 6.527], "face": "(110)", "cells_in_the_ending": 1, "outer_planes_before_relaxing": "CdTe, CdTe at 2.3 Å", "on_the_relaxed_bare_face": "each element's outermost atom lies at a depth of 0.0 Å for Te and 0.8 Å for Cd", "hse06_gap_eV": 1.29, "r2scan_rvv10_gap_without_spin_orbit_coupling_eV": 1.17, "spin_orbit_coupling_included": true, "bare_ionisation_energy_eV": 5.45, "bare_electron_affinity_eV": 4.16}, "film": {"formula": "Na3OCl", "space_group": "Pm-3m", "lattice_lengths_A": [4.433, 4.433, 4.433], "face": "(100)", "cells_in_the_ending": 1, "outer_planes_before_relaxing": "Na₂O, NaCl at 2.2 Å", "on_the_relaxed_bare_face": "each element's outermost atom lies at a depth of 0.0 Å for Na, 0.2 Å for O and 2.4 Å for Cl", "note": "The lattice lengths are the unstrained crystal's, and the bare levels the strained film's.", "hse06_gap_eV": 3.66, "r2scan_rvv10_gap_without_spin_orbit_coupling_eV": 2.75, "spin_orbit_coupling_included": false, "bare_ionisation_energy_eV": 5.15, "bare_electron_affinity_eV": 1.49}, "fit": "3 cells of Na₃OCl(100) on 2 of CdTe(110), with [010] along [1-10], in 60.2 Å² and 115 atoms; the film is strained by +4.1% and −1.8% in the plane and −0.2% along its normal", "values": {"valence_offset_eV": -1.25, "conduction_offset_eV": 1.12, "work_of_separation_J_per_m2": 0.76, "shortest_distance_across_A": 2.2, "interface_dipole_eV": -1.55, "alignment": "straddling (type I), with the lower conduction edge in CdTe and the higher valence edge in CdTe"}, "standard_errors": {}, "definitions": {"valence_offset_eV": "The film's valence edge less the substrate's.", "conduction_offset_eV": "The film's conduction edge less the substrate's.", "work_of_separation_J_per_m2": "The energy to part the interface into two relaxed slabs, with the film still strained.", "shortest_distance_across_A": "The shortest distance between an atom of the substrate and one of the film.", "interface_dipole_eV": "How far joining raises the film's levels against the substrate's, from where a common vacuum level puts them."}, "search": ["the learned potential PET-MAD, with D3's dispersion, relaxed 32 placings of 2 pairs of endings, and has a work of separation of 0.88 J/m² for this one", "CdTe ends, before relaxing and in one cell of its face, in CdTe, CdTe at 2.3 Å", "Na₃OCl ends, before relaxing and in one cell of its face, in Na₂O, NaCl at 2.2 Å"], "other_endings": ["in the same DFT with Na₃OCl ending in NaCl, Na₂O at 2.2 Å, which ranks 0.45 J/m² behind: valence offset +0.06 eV, conduction offset +2.43 eV, dipole −0.86 eV and work of separation 0.32 J/m², with a bare ionisation energy of 4.52 eV for Na₃OCl and Cl–Cd nearest across (its joined cell's furthest atom, of Cl, moved 0.83 Å)"], "bonding": "shortest distance across 2.20 Å (O–Cd, the film's atom first); contacts within 1.17 times their covalent radii and 0.7 Å of both atoms' shortest: O–Cd 3.3 per nm² at 2.20 Å, Na–Cd 1.7 per nm² at 2.88 Å, Na–Te 14.9 per nm² at 3.07–3.54 Å", "structure": {"cell_A": [[4.615, 0.0, 0.0], [0.0, 13.054, 0.0], [0.0, 0.0, 57.6]], "symbols": "Cd Te Cd Te Cd Te Cd Te Cd Te Cd Te Cd Te Cd Te Cd Te Cd Te Cd Te Cd Te Cd Te Cd Te Cd Te Cd Te Cd Te Cd Te Cd Te Cd Te Na Cl Na Na O Na Cl Na Na O Na Cl Na Na O Na Cl Na Na O Na Cl Na Na O Na Cl Na Na O Na Cl Na Na O Na Cl Na Na O Na Cl Na Na O Na Cl Na Na O Na Cl Na Na O Na Cl Na Na O Na Cl Na Na O Na Cl Na Na O Na Cl Na Na O", "substrate_atoms": 40, "positions_from_the_learned_potential_A": [[2.3, 3.73, 8.07], [4.61, 5.04, 7.26], [4.61, 12.99, 9.68], [2.3, 1.58, 9.81], [2.31, 3.26, 12.07], [0.0, 4.9, 12.07], [0.0, 6.53, 14.38], [2.31, 1.63, 14.38], [2.31, 3.26, 16.68], [0.0, 4.9, 16.68], [0.0, 0.0, 18.99], [2.31, 1.63, 18.99], [2.31, 3.26, 21.3], [0.0, 4.9, 21.3], [0.0, 0.0, 23.61], [2.31, 1.63, 23.61], [2.31, 3.1, 26.09], [0.0, 4.95, 26.16], [4.62, 12.56, 28.29], [2.31, 1.22, 28.25], [2.3, 10.26, 8.07], [4.61, 11.57, 7.26], [4.61, 6.46, 9.68], [2.3, 8.11, 9.81], [2.31, 9.79, 12.07], [0.0, 11.42, 12.07], [0.0, 13.05, 14.38], [2.31, 8.16, 14.38], [2.31, 9.79, 16.68], [0.0, 11.42, 16.68], [0.0, 6.53, 18.99], [2.31, 8.16, 18.99], [2.31, 9.79, 21.3], [0.0, 11.42, 21.3], [0.0, 6.53, 23.61], [2.31, 8.16, 23.61], [2.33, 9.92, 25.7], [0.02, 11.41, 25.79], [0.01, 7.13, 28.1], [2.32, 8.77, 28.21], [0.01, 7.2, 50.34], [2.3, 9.37, 50.22], [2.32, 7.2, 48.16], [4.61, 9.37, 48.15], [0.01, 7.2, 48.17], [0.0, 7.19, 45.96], [2.31, 9.38, 45.95], [2.32, 7.2, 43.76], [0.01, 9.37, 43.76], [0.01, 7.2, 43.76], [0.01, 7.2, 41.54], [2.32, 9.37, 41.54], [2.32, 7.2, 39.33], [0.01, 9.37, 39.33], [0.01, 7.2, 39.33], [0.01, 7.2, 37.12], [2.32, 9.37, 37.12], [2.32, 7.2, 34.91], [0.01, 9.37, 34.91], [0.01, 7.2, 34.91], [0.01, 6.95, 32.61], [2.29, 9.27, 32.51], [2.31, 6.76, 30.56], [0.0, 9.27, 30.3], [0.01, 6.74, 30.28], [0.01, 2.85, 50.34], [2.3, 5.02, 50.22], [2.32, 2.85, 48.16], [4.61, 5.02, 48.15], [0.01, 2.85, 48.17], [0.0, 2.84, 45.96], [2.31, 5.03, 45.95], [2.32, 2.85, 43.76], [0.01, 5.02, 43.76], [0.01, 2.85, 43.76], [0.01, 2.85, 41.54], [2.32, 5.02, 41.54], [2.32, 2.85, 39.33], [0.01, 5.02, 39.33], [0.01, 2.85, 39.33], [0.01, 2.85, 37.12], [2.32, 5.02, 37.12], [2.32, 2.85, 34.91], [0.01, 5.02, 34.91], [0.01, 2.85, 34.91], [0.01, 3.36, 32.82], [2.31, 5.13, 33.0], [2.31, 2.85, 30.83], [0.0, 4.51, 29.42], [0.01, 2.95, 30.8], [0.01, 11.55, 50.34], [2.3, 0.67, 50.22], [2.32, 11.55, 48.16], [4.61, 0.67, 48.15], [0.01, 11.55, 48.17], [0.0, 11.54, 45.96], [2.31, 0.68, 45.95], [2.32, 11.55, 43.76], [0.01, 0.67, 43.76], [0.01, 11.55, 43.76], [0.01, 11.55, 41.54], [2.32, 0.67, 41.54], [2.32, 11.55, 39.33], [0.01, 0.67, 39.33], [0.01, 11.55, 39.33], [0.01, 11.55, 37.12], [2.32, 0.67, 37.12], [2.32, 11.55, 34.91], [0.01, 0.67, 34.91], [0.01, 11.55, 34.91], [0.02, 11.5, 32.63], [2.31, 0.41, 32.75], [2.31, 11.52, 30.25], [0.01, 0.82, 30.86], [0.0, 11.63, 30.3]], "relaxed_positions_A": [[2.3, 3.73, 8.07], [4.61, 5.04, 7.26], [4.61, 12.99, 9.68], [2.3, 1.58, 9.81], [2.31, 3.26, 12.07], [0.0, 4.9, 12.07], [0.0, 6.53, 14.38], [2.31, 1.63, 14.38], [2.31, 3.26, 16.68], [0.0, 4.9, 16.68], [0.0, 0.0, 18.99], [2.31, 1.63, 18.99], [2.31, 3.26, 21.3], [0.0, 4.9, 21.3], [0.0, 0.0, 23.61], [2.31, 1.63, 23.61], [2.31, 3.12, 26.09], [-0.0, 4.95, 26.14], [4.62, 12.57, 28.31], [2.31, 1.24, 28.23], [2.3, 10.26, 8.07], [4.61, 11.57, 7.26], [4.61, 6.46, 9.68], [2.3, 8.11, 9.81], [2.31, 9.79, 12.07], [0.0, 11.42, 12.07], [0.0, 13.05, 14.38], [2.31, 8.16, 14.38], [2.31, 9.79, 16.68], [0.0, 11.42, 16.68], [0.0, 6.53, 18.99], [2.31, 8.16, 18.99], [2.31, 9.79, 21.3], [0.0, 11.42, 21.3], [0.0, 6.53, 23.61], [2.31, 8.16, 23.61], [2.33, 9.92, 25.7], [0.02, 11.41, 25.78], [0.01, 7.12, 28.12], [2.31, 8.77, 28.2], [0.01, 7.21, 50.39], [2.3, 9.39, 50.27], [2.31, 7.21, 48.21], [4.61, 9.39, 48.2], [0.0, 7.21, 48.22], [0.0, 7.2, 46.01], [2.31, 9.39, 46.0], [2.31, 7.21, 43.81], [0.01, 9.39, 43.81], [0.01, 7.21, 43.81], [0.01, 7.21, 41.59], [2.31, 9.39, 41.59], [2.31, 7.21, 39.38], [0.01, 9.39, 39.38], [0.01, 7.21, 39.38], [0.01, 7.21, 37.17], [2.31, 9.39, 37.17], [2.31, 7.21, 34.96], [0.01, 9.39, 34.96], [0.01, 7.21, 34.96], [0.01, 6.97, 32.64], [2.3, 9.28, 32.48], [2.31, 6.75, 30.59], [0.01, 9.29, 30.33], [0.01, 6.74, 30.29], [0.01, 2.86, 50.39], [2.3, 5.04, 50.27], [2.31, 2.86, 48.21], [4.61, 5.04, 48.2], [0.0, 2.86, 48.22], [0.0, 2.85, 46.01], [2.31, 5.04, 46.0], [2.31, 2.86, 43.81], [0.01, 5.03, 43.81], [0.01, 2.86, 43.81], [0.01, 2.86, 41.59], [2.31, 5.03, 41.59], [2.31, 2.86, 39.38], [0.01, 5.03, 39.38], [0.01, 2.86, 39.38], [0.01, 2.86, 37.17], [2.31, 5.03, 37.17], [2.31, 2.86, 34.96], [0.01, 5.03, 34.96], [0.01, 2.86, 34.96], [0.01, 3.37, 32.85], [2.31, 5.13, 33.0], [2.31, 2.82, 30.87], [0.0, 4.51, 29.47], [0.01, 2.93, 30.83], [0.01, 11.56, 50.39], [2.3, 0.68, 50.27], [2.31, 11.57, 48.21], [4.61, 0.68, 48.2], [0.0, 11.56, 48.22], [0.0, 11.55, 46.01], [2.31, 0.69, 46.0], [2.31, 11.56, 43.81], [0.01, 0.68, 43.81], [0.01, 11.56, 43.81], [0.01, 11.56, 41.59], [2.31, 0.68, 41.59], [2.31, 11.56, 39.38], [0.01, 0.68, 39.38], [0.01, 11.56, 39.38], [0.01, 11.56, 37.17], [2.31, 0.68, 37.17], [2.31, 11.56, 34.96], [0.01, 0.68, 34.96], [0.01, 11.56, 34.96], [0.01, 11.52, 32.67], [2.31, 0.38, 32.71], [2.31, 11.52, 30.3], [0.0, 0.81, 30.88], [0.0, 11.62, 30.29]], "largest_force_eV_per_A": 0.077}, "run_times": ["structure search with the learned potential PET-MAD and D3 (115 atoms): 213 s on 16 vCPUs (Intel Xeon).", "r²SCAN+rVV10 potentials and edges of a bulk crystal in our DFT code, 2 runs (2 to 5 atoms): 4 s each on 16 vCPUs (AMD EPYC).", "HSE06 band edges of a bulk crystal in our DFT code, 2 runs (2 to 5 atoms): 7 to 9 s each on 16 vCPUs (AMD EPYC).", "r²SCAN+rVV10 relaxation of a slab in our DFT code, 5 runs (40 to 115 atoms): 48 to 697 s each on 16 vCPUs (AMD EPYC, Intel Xeon).", "r²SCAN+rVV10 single point of a slab in our DFT code, 5 runs (40 to 115 atoms): 49 to 388 s each on 16 vCPUs (Intel Xeon)."]}